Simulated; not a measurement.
{"series": "Vacancies, alone or with a guest, diffusing along the Σ3 (111)[1-10] symmetric tilt boundary of Si (diamond)", "what_changes": "the moving element or its charge", "about": "These values are gathered from the members' own records, and the series may have further members that aren't given here. A pair of members is compared in the methods that have both. The methods disagree on it if two put it in opposite orders, each by more than any stated margin, and it's otherwise too close to tell if one is within that margin. Signs are counted likewise. A percentage is null where the mean size is within the margin. Agreement between methods doesn't show that they're right.", "quantities": [{"quantity": "migration barrier in the easiest direction, in eV", "methods_and_checks": ["r²SCAN forms and saddles in the DFT code, from a learned potential's search, with the other methods as single points on those structures, scaled to their own lattices. They're at 0 K, with one defect in a small periodic cell. Each migration barrier counts from the lowest state in its own cell, so a boundary that binds the mover can have a higher one than the crystal and still carry more. A migration barrier leaves out the cost of forming the defect. A charged cell has no correction for its images. DD-PBE0 is a dielectric-dependent hybrid, whose share of exact exchange, 0.085, is one over r²SCAN's electronic permittivity of the host. Too few measurements could be compared to pass or fail our migration barriers in semiconductors. The mean error of r²SCAN was 1.39 eV for 5 activation energies of guests in polycrystalline Si, two of them of one guest (51% of their size, with 4 of ours too low). A dopant's measured one includes the cost of forming the defect that carries it, which a migration barrier doesn't. Counted instead from the dopant on its site, as we did only afterwards, As's two values are 30 and 33% too low."], "members": [{"member": "Ge in place of Si, with one Si vacancy, at charge 0", "note": "For Ge in place of Si, with one Si vacancy, at the boundary: in DD-PBE0, the program doubts its electronic state at its highest point along [1-10].", "r²SCAN": 0.66, "HSE06": 0.69, "DD-PBE0": 0.64, "PBEsol": 0.4}, {"member": "As in place of Si, with one Si vacancy, at charge 0", "r²SCAN": 1.17, "HSE06": 1.13, "DD-PBE0": 1.07, "PBEsol": 0.76}, {"member": "Sb in place of Si, with one Si vacancy, at charge 0", "r²SCAN": 1.24, "HSE06": 1.26, "DD-PBE0": 1.18, "PBEsol": 1.01}], "agreement": {"margin": 0.05, "all methods": {"on_each_member's_sign": {"agree": 3, "disagree": 0}, "on_each_pair's_order": {"agree": 3, "disagree": 0}}, "HSE06 against r²SCAN": {"on_each_member's_sign": {"agree": 3, "disagree": 0}, "on_each_pair's_order": {"agree": 3, "disagree": 0}, "mean_difference": 0.00333, "mean_absolute_difference_as_percent_of_the_mean_size": 2.9, "mean_absolute_difference_in_changes_between_members_as_percent_of_their_mean_size": 12.1}, "DD-PBE0 against r²SCAN": {"on_each_member's_sign": {"agree": 3, "disagree": 0}, "on_each_pair's_order": {"agree": 3, "disagree": 0}, "mean_difference": -0.06, "mean_absolute_difference_as_percent_of_the_mean_size": 5.9, "mean_absolute_difference_in_changes_between_members_as_percent_of_their_mean_size": 13.8}, "PBEsol against r²SCAN": {"on_each_member's_sign": {"agree": 3, "disagree": 0}, "on_each_pair's_order": {"agree": 3, "disagree": 0}, "mean_difference": -0.3, "mean_absolute_difference_as_percent_of_the_mean_size": 29.3, "mean_absolute_difference_in_changes_between_members_as_percent_of_their_mean_size": 31.0}}}, {"quantity": "segregation energy of the lowest state, in eV (negative where it's bound)", "methods_and_checks": ["r²SCAN forms and saddles in the DFT code, from a learned potential's search, with the other methods as single points on those structures, scaled to their own lattices. They're at 0 K, with one defect in a small periodic cell. Each migration barrier counts from the lowest state in its own cell, so a boundary that binds the mover can have a higher one than the crystal and still carry more. A migration barrier leaves out the cost of forming the defect. A charged cell has no correction for its images. DD-PBE0 is a dielectric-dependent hybrid, whose share of exact exchange, 0.085, is one over r²SCAN's electronic permittivity of the host. Too few measurements could be compared to pass or fail our migration barriers in semiconductors. The mean error of r²SCAN was 1.39 eV for 5 activation energies of guests in polycrystalline Si, two of them of one guest (51% of their size, with 4 of ours too low). A dopant's measured one includes the cost of forming the defect that carries it, which a migration barrier doesn't. Counted instead from the dopant on its site, as we did only afterwards, As's two values are 30 and 33% too low."], "members": [{"member": "Ge in place of Si, with one Si vacancy, at charge 0", "note": "For Ge in place of Si, with one Si vacancy, at the boundary: in DD-PBE0, the program doubts its electronic state at its highest point along [1-10].", "r²SCAN": -0.19, "HSE06": -0.06, "DD-PBE0": -0.13, "PBEsol": -0.11}, {"member": "As in place of Si, with one Si vacancy, at charge 0", "r²SCAN": -0.12, "HSE06": -0.02, "DD-PBE0": -0.12, "PBEsol": -0.14}, {"member": "Sb in place of Si, with one Si vacancy, at charge 0", "r²SCAN": -0.15, "HSE06": -0.11, "DD-PBE0": -0.17, "PBEsol": -0.27}], "agreement": {"margin": 0.05, "all methods": {"on_each_member's_sign": {"agree": 2, "disagree": 0, "too_close_to_tell": 1}, "on_each_pair's_order": {"agree": 0, "disagree": 0, "too_close_to_tell": 3}}, "HSE06 against r²SCAN": {"on_each_member's_sign": {"agree": 2, "disagree": 0, "too_close_to_tell": 1}, "on_each_pair's_order": {"agree": 0, "disagree": 0, "too_close_to_tell": 3}, "mean_difference": 0.09, "mean_absolute_difference_as_percent_of_the_mean_size": 58.7, "mean_absolute_difference_in_changes_between_members_as_percent_of_their_mean_size": null}, "DD-PBE0 against r²SCAN": {"on_each_member's_sign": {"agree": 3, "disagree": 0}, "on_each_pair's_order": {"agree": 0, "disagree": 0, "too_close_to_tell": 3}, "mean_difference": 0.0133, "mean_absolute_difference_as_percent_of_the_mean_size": 17.4, "mean_absolute_difference_in_changes_between_members_as_percent_of_their_mean_size": null}, "PBEsol against r²SCAN": {"on_each_member's_sign": {"agree": 3, "disagree": 0}, "on_each_pair's_order": {"agree": 0, "disagree": 0, "too_close_to_tell": 3}, "mean_difference": -0.02, "mean_absolute_difference_as_percent_of_the_mean_size": 47.8, "mean_absolute_difference_in_changes_between_members_as_percent_of_their_mean_size": null}}}, {"quantity": "migration barrier in the easiest direction less the perfect crystal's, in eV", "methods_and_checks": ["r²SCAN forms and saddles in the DFT code, from a learned potential's search, with the other methods as single points on those structures, scaled to their own lattices. They're at 0 K, with one defect in a small periodic cell. Each migration barrier counts from the lowest state in its own cell, so a boundary that binds the mover can have a higher one than the crystal and still carry more. A migration barrier leaves out the cost of forming the defect. A charged cell has no correction for its images. DD-PBE0 is a dielectric-dependent hybrid, whose share of exact exchange, 0.085, is one over r²SCAN's electronic permittivity of the host. Too few measurements could be compared to pass or fail our migration barriers in semiconductors. The mean error of r²SCAN was 1.39 eV for 5 activation energies of guests in polycrystalline Si, two of them of one guest (51% of their size, with 4 of ours too low). A dopant's measured one includes the cost of forming the defect that carries it, which a migration barrier doesn't. Counted instead from the dopant on its site, as we did only afterwards, As's two values are 30 and 33% too low."], "members": [{"member": "Ge in place of Si, with one Si vacancy, at charge 0", "note": "For Ge in place of Si, with one Si vacancy, at the boundary: in DD-PBE0, the program doubts its electronic state at its highest point along [1-10].", "r²SCAN": 0.15, "HSE06": 0.08, "DD-PBE0": 0.08, "PBEsol": 0.05}, {"member": "As in place of Si, with one Si vacancy, at charge 0", "r²SCAN": 0.03, "HSE06": -0.05, "DD-PBE0": -0.04, "PBEsol": -0.21}, {"member": "Sb in place of Si, with one Si vacancy, at charge 0", "r²SCAN": 0.01, "HSE06": 0.01, "DD-PBE0": 0.03, "PBEsol": 0.12}], "agreement": {"margin": 0.05, "all methods": {"on_each_member's_sign": {"agree": 0, "disagree": 0, "too_close_to_tell": 3}, "on_each_pair's_order": {"agree": 1, "disagree": 1, "too_close_to_tell": 1}}, "HSE06 against r²SCAN": {"on_each_member's_sign": {"agree": 1, "disagree": 0, "too_close_to_tell": 2}, "on_each_pair's_order": {"agree": 2, "disagree": 0, "too_close_to_tell": 1}, "mean_difference": -0.05, "mean_absolute_difference_as_percent_of_the_mean_size": 78.9, "mean_absolute_difference_in_changes_between_members_as_percent_of_their_mean_size": 57.1}, "DD-PBE0 against r²SCAN": {"on_each_member's_sign": {"agree": 1, "disagree": 0, "too_close_to_tell": 2}, "on_each_pair's_order": {"agree": 1, "disagree": 0, "too_close_to_tell": 2}, "mean_difference": -0.04, "mean_absolute_difference_as_percent_of_the_mean_size": 84.2, "mean_absolute_difference_in_changes_between_members_as_percent_of_their_mean_size": 64.3}, "PBEsol against r²SCAN": {"on_each_member's_sign": {"agree": 0, "disagree": 0, "too_close_to_tell": 3}, "on_each_pair's_order": {"agree": 1, "disagree": 1, "too_close_to_tell": 1}, "mean_difference": -0.0767, "mean_absolute_difference_as_percent_of_the_mean_size": 236.8, "mean_absolute_difference_in_changes_between_members_as_percent_of_their_mean_size": 250.0}}}, {"quantity": "activation energy of that mover's dilute flux in the easiest direction less the perfect crystal's, in eV (with the segregation energy counted)", "methods_and_checks": ["r²SCAN forms and saddles in the DFT code, from a learned potential's search, with the other methods as single points on those structures, scaled to their own lattices. They're at 0 K, with one defect in a small periodic cell. Each migration barrier counts from the lowest state in its own cell, so a boundary that binds the mover can have a higher one than the crystal and still carry more. A migration barrier leaves out the cost of forming the defect. A charged cell has no correction for its images. DD-PBE0 is a dielectric-dependent hybrid, whose share of exact exchange, 0.085, is one over r²SCAN's electronic permittivity of the host. Too few measurements could be compared to pass or fail our migration barriers in semiconductors. The mean error of r²SCAN was 1.39 eV for 5 activation energies of guests in polycrystalline Si, two of them of one guest (51% of their size, with 4 of ours too low). A dopant's measured one includes the cost of forming the defect that carries it, which a migration barrier doesn't. Counted instead from the dopant on its site, as we did only afterwards, As's two values are 30 and 33% too low."], "members": [{"member": "Ge in place of Si, with one Si vacancy, at charge 0", "note": "For Ge in place of Si, with one Si vacancy, at the boundary: in DD-PBE0, the program doubts its electronic state at its highest point along [1-10].", "r²SCAN": -0.05, "HSE06": 0.02, "DD-PBE0": -0.05, "PBEsol": -0.05}, {"member": "As in place of Si, with one Si vacancy, at charge 0", "r²SCAN": -0.09, "HSE06": -0.07, "DD-PBE0": -0.16, "PBEsol": -0.34}, {"member": "Sb in place of Si, with one Si vacancy, at charge 0", "r²SCAN": -0.14, "HSE06": -0.1, "DD-PBE0": -0.14, "PBEsol": -0.15}], "agreement": {"margin": 0.05, "all methods": {"on_each_member's_sign": {"agree": 2, "disagree": 0, "too_close_to_tell": 1}, "on_each_pair's_order": {"agree": 1, "disagree": 0, "too_close_to_tell": 2}}, "HSE06 against r²SCAN": {"on_each_member's_sign": {"agree": 2, "disagree": 0, "too_close_to_tell": 1}, "on_each_pair's_order": {"agree": 1, "disagree": 0, "too_close_to_tell": 2}, "mean_difference": 0.0433, "mean_absolute_difference_as_percent_of_the_mean_size": 46.4, "mean_absolute_difference_in_changes_between_members_as_percent_of_their_mean_size": 55.6}, "DD-PBE0 against r²SCAN": {"on_each_member's_sign": {"agree": 2, "disagree": 0, "too_close_to_tell": 1}, "on_each_pair's_order": {"agree": 1, "disagree": 0, "too_close_to_tell": 2}, "mean_difference": -0.0233, "mean_absolute_difference_as_percent_of_the_mean_size": 25.0, "mean_absolute_difference_in_changes_between_members_as_percent_of_their_mean_size": 77.8}, "PBEsol against r²SCAN": {"on_each_member's_sign": {"agree": 2, "disagree": 0, "too_close_to_tell": 1}, "on_each_pair's_order": {"agree": 1, "disagree": 0, "too_close_to_tell": 2}, "mean_difference": -0.0867, "mean_absolute_difference_as_percent_of_the_mean_size": 92.9, "mean_absolute_difference_in_changes_between_members_as_percent_of_their_mean_size": 277.8}}}]}